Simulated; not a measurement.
{"material": "P6/mmm LaCu₂(10-11) on R-3m KLaTe₂(0001)", "family": "metals on semiconductors and insulators", "design": {"substrate": "KLaTe2", "film": "LaCu2", "fit": 1}, "method": "One abrupt interface between two stoichiometric slabs in vacuum, at 0 K, with the film strained to the substrate. Indices are on the axes of each space group's standard setting. Each crystal was relaxed beforehand in r²SCAN+rVV10 in VASP. The learned potential PET-MAD ranked its faces and endings, and with D3 chose the arrangement, and but for magnetic metals and some other magnets set the film's thinning and inner displacements and each slab's far face, which DFT holds as they are. r²SCAN+rVV10 in our DFT code (PAW, 480 eV, dipole correction) relaxed up to 6 Å on each side of the interface, and the same atoms of each slab alone, for up to three pairs of endings. The values are those of the pair with the highest work of separation less the cost of its two cuts, which is the potential's less what the bare slabs gain in DFT. Band edges are those of the unstrained bulk crystals in HSE06, plus any spin–orbit shift from r²SCAN in VASP, lined up by the atoms' potentials in each slab's middle, and followed to the interface along any field there.", "check_against_measurements": {"summary": "The barriers were compared with published measurements on 249 pairs, whatever face was measured and with a pair's two barriers related by its measured gap, and were 0.45 eV off for electrons and 0.53 for holes (root mean square), with the largest misses on wide gaps. Their differences between two substrates under one metal beat predicting none, though for electrons only narrowly without the gaps of over 5 eV, but those between two metals on one substrate didn't: they were 0.44 eV off against 0.38, though 70% of those measured at 0.2 eV or more had the right sign. The works were compared with those of 62 pairs, mostly from liquid drops on ceramics or glass and then raised by 28% (the median by which the solid metals' calculated surface energies exceed their liquids' measured surface tensions), and were 0.76 J/m² too high on average, most of all on nitrides, SiC and diamond, and their differences were worse than predicting none (1.04 against 0.54 J/m²). The dipole is unchecked. Where two metals' barriers were calculated to differ by 0.65 eV or more, the measured difference was typically a third of that, so a ranking of metals is the calculation's, and may not hold in real contacts. The 25 electron barriers that were calculated at 0.6 eV or less, with 1.5 eV or more for holes, were 0.5 eV too low on average. About a fifth of the library was added after this comparison: most of its magnets, ordered alloys and semimetals, every crystal of over 24 atoms, and those with Pr, Nd or a noble gas. Eleven electron barriers with those metals, seven of them Cr's, were then 0.77 eV off, or 0.43 without Cr on BN, which was 2.2 eV too low. Three more were stopped unfinished.", "properties": {"electron barrier": {"bar": "missed, with an error in a change of substrate of 0.63 eV, against a bar of 0.40 and 1.31 for predicting no change", "least_change_taken_as_resolved": "0.65 eV"}, "hole barrier": {"bar": "missed, with an error in a change of substrate of 0.80 eV, against a bar of 0.40 and 1.71 for predicting no change", "least_change_taken_as_resolved": "0.8 eV"}}, "failed": {"a barrier's change between two metals on one substrate": "an error of 0.44 eV, against a bar of 0.40 and 0.38 for predicting no change", "work of separation": "an error in a change of 1.04 J/m², against a bar of 0.45 and 0.54 for predicting no change"}}, "known_limit": "Against measurements of liquid metals on crystals with a gap, this method's works of separation did worse than predicting no change. They are those of ideal, clean faces, and can be many times the measured ones, above all on diamond, SiC and nitrides. Our DFT code often warns that a k-mesh, which is shifted off Γ, lacks the crystal's symmetry. For 107 bulk crystals with that warning, the HSE06 gaps were within 0.1 eV of VASP's. Its effect on the slabs is untested.", "warnings": ["Nothing tests how far the two crystals would react in time, or whether this interface could be grown. Other faces, endings or oxygen contents can give very different values."], "caution": "Some of these results are doubtful; see the notes after them.", "substrate": {"formula": "KLaTe2", "space_group": "R-3m", "lattice_lengths_A": [4.692, 4.692, 24.261], "face": "(0001)", "cells_in_the_ending": 2, "outer_planes_before_relaxing": "K, Te₂ at 2.3 Å", "on_the_relaxed_bare_face": "each element's outermost atom lies at a depth of 0.0 Å for K, 1.9 Å for Te and 3.7 Å for La", "hse06_gap_eV": 1.96, "r2scan_rvv10_gap_without_spin_orbit_coupling_eV": 1.93, "spin_orbit_coupling_included": true, "bare_ionisation_energy_eV": 2.62, "bare_electron_affinity_eV": 0.66}, "film": {"formula": "LaCu2", "space_group": "P6/mmm", "lattice_lengths_A": [4.283, 4.283, 3.848], "face": "(10-11)", "cells_in_the_ending": 1, "outer_planes_before_relaxing": "Cu, La at 0.4 Å, Cu at 0.9 Å, Cu at 2.7 Å", "on_the_relaxed_bare_face": "each element's outermost atom lies at a depth of 0.0 Å for Cu and 0.2 Å for La", "note": "The lattice lengths are the unstrained crystal's, and the bare levels the strained film's.", "bare_work_function_eV": 3.16}, "fit": "5 cells of LaCu₂(10-11) on 6 of KLaTe₂(0001), with [1-10-1] along [1-100], in 114.4 Å² and 147 atoms; the film is strained by +2.9% and −2.9% in the plane and +0.1% along its normal", "values": {"electron_barrier_eV": 0.1, "hole_barrier_eV": 1.86, "work_of_separation_J_per_m2": 0.32, "shortest_distance_across_A": 2.9, "interface_dipole_eV": 2.4}, "standard_errors": {"electron_barrier_eV": 0.2, "hole_barrier_eV": 0.2, "interface_dipole_eV": 0.2}, "definitions": {"electron_barrier_eV": "The substrate's conduction edge less the Fermi level.", "hole_barrier_eV": "The Fermi level less the substrate's valence edge.", "work_of_separation_J_per_m2": "The energy to part the interface into two relaxed slabs, with the film still strained.", "shortest_distance_across_A": "The shortest distance between an atom of the substrate and one of the film.", "interface_dipole_eV": "How far joining raises the film's levels against the substrate's, from where a common vacuum level puts them.", "standard_errors": "Rough allowances for tied endings, a field in a slab, charge in r²SCAN's bands or a semimetal's gap on the k-mesh. They aren't statistical, and leave out the method's own error."}, "search": ["the learned potential PET-MAD, with D3's dispersion, relaxed 32 placings, and has a work of separation of 0.50 J/m² for this one", "KLaTe₂(0001) is made neutral by a partly filled outer plane, and ends, before relaxing and in 2 cells of its face, in K, Te₂ at 2.3 Å", "LaCu₂ ends, before relaxing and in one cell of its face, in Cu, La at 0.4 Å, Cu at 0.9 Å, Cu at 2.7 Å"], "other_endings": [], "bonding": "shortest distance across 2.90 Å (Cu–K, the film's atom first); contacts within 1.17 times their covalent radii and 0.7 Å of both atoms' shortest: Cu–K 6.1 per nm² at 2.90–3.41 Å, La–K 1.7 per nm² at 3.32–3.40 Å, La–Te 3.5 per nm² at 3.45–3.80 Å", "structure": {"cell_A": [[-7.038, -4.063, 0.0], [7.038, -12.189, 0.0], [0.0, 0.0, 50.4]], "symbols": "K Te Te La La Te Te K K Te Te La La Te Te K K Te Te La La Te Te K K Te Te La La Te Te K K Te Te La La Te Te K K Te Te La La Te Te K K Te Te La La Te Te K K Te Te La La Te Te K K Te Te La La Te Te K Cu La Cu Cu La Cu Cu La Cu Cu La Cu Cu La Cu Cu La Cu Cu La Cu Cu La Cu Cu La Cu Cu La Cu Cu La Cu Cu La Cu Cu La Cu Cu La Cu Cu La Cu Cu La Cu Cu La Cu Cu La Cu Cu La Cu Cu La Cu Cu La Cu Cu La Cu Cu La Cu Cu La Cu Cu La Cu", "substrate_atoms": 72, "positions_from_the_learned_potential_A": [[-0.03, -8.15, 7.25], [-2.36, -9.49, 9.17], [2.36, -9.47, 9.13], [2.36, -6.77, 10.92], [-0.02, -10.85, 10.94], [0.0, -8.13, 12.7], [-2.35, -12.19, 12.7], [2.35, -9.48, 14.96], [-2.35, -9.48, 14.96], [-0.0, -10.84, 17.22], [2.35, -6.77, 17.22], [4.69, -8.13, 19.0], [-0.0, -8.13, 19.0], [2.35, -9.48, 20.78], [-2.35, -9.48, 20.78], [2.35, -6.77, 23.05], [-0.0, -10.84, 23.05], [-0.0, -8.13, 25.31], [4.69, -8.13, 25.31], [-2.37, -9.55, 27.06], [2.34, -9.5, 27.07], [2.45, -6.95, 28.89], [-0.16, -10.76, 29.0], [0.3, -5.44, 30.57], [-2.37, -4.08, 7.25], [-4.71, -5.43, 9.17], [0.01, -5.41, 9.13], [0.02, -2.7, 10.92], [-2.37, -6.79, 10.94], [-2.35, -4.06, 12.7], [-4.69, -8.13, 12.7], [-0.0, -5.42, 14.96], [-4.69, -5.42, 14.96], [-2.35, -6.77, 17.22], [-0.0, -2.71, 17.22], [2.35, -4.06, 19.0], [-2.35, -4.06, 19.0], [0.0, -5.42, 20.78], [-4.69, -5.42, 20.78], [-0.0, -2.71, 23.05], [-2.35, -6.77, 23.05], [-2.35, -4.06, 25.31], [2.35, -4.06, 25.31], [-4.71, -5.4, 27.05], [0.03, -5.46, 26.96], [0.02, -2.65, 28.9], [-2.32, -6.95, 28.85], [-2.67, -4.23, 30.33], [2.32, -12.21, 7.25], [-0.02, -13.56, 9.17], [-2.33, -1.35, 9.13], [4.71, -10.83, 10.92], [-4.71, -2.72, 10.94], [2.35, -12.19, 12.7], [0.0, -16.25, 12.7], [4.69, -13.54, 14.96], [-0.0, -13.54, 14.96], [2.35, -14.9, 17.22], [4.69, -10.84, 17.22], [7.04, -12.19, 19.0], [2.35, -12.19, 19.0], [4.69, -13.54, 20.78], [0.0, -13.54, 20.78], [4.69, -10.84, 23.05], [2.35, -14.9, 23.05], [2.35, -12.19, 25.31], [7.04, -12.19, 25.31], [-0.02, -13.46, 27.02], [4.7, -13.47, 27.08], [4.88, -10.72, 28.91], [2.22, -14.78, 28.85], [2.38, -11.9, 30.38], [5.46, -12.76, 43.15], [0.22, -3.12, 43.04], [-6.35, -4.13, 42.53], [0.91, -14.36, 40.96], [5.59, -12.16, 40.31], [0.35, -2.56, 40.02], [-6.45, -4.94, 38.19], [-1.81, -2.69, 37.75], [5.65, -11.82, 37.3], [5.81, -10.26, 35.16], [-6.34, -4.64, 35.31], [-1.62, -2.24, 34.58], [5.66, -12.13, 33.23], [3.37, -14.11, 32.6], [0.93, -15.61, 32.69], [-4.39, -5.45, 43.15], [-2.59, -8.0, 43.04], [-2.13, -4.94, 42.53], [-1.9, -2.98, 40.96], [-4.27, -4.84, 40.31], [-2.46, -7.44, 40.02], [-2.23, -5.75, 38.19], [-4.63, -7.57, 37.75], [-4.21, -4.51, 37.3], [-3.93, -2.92, 35.36], [-2.19, -5.66, 35.37], [-4.53, -7.13, 34.42], [-4.07, -4.87, 33.24], [0.52, -2.25, 32.23], [-1.62, -4.18, 33.11], [4.06, -7.07, 43.15], [-1.18, -13.69, 43.04], [-0.72, -10.63, 42.53], [-0.5, -8.67, 40.96], [-2.86, -10.53, 40.31], [-1.06, -13.13, 40.02], [-0.82, -11.44, 38.19], [3.82, -9.19, 37.75], [-2.8, -10.2, 37.3], [-2.69, -8.71, 35.2], [-0.82, -11.25, 35.2], [3.9, -8.83, 34.33], [-2.97, -10.66, 33.12], [1.83, -8.45, 32.13], [-0.63, -10.23, 32.49], [-0.17, -6.26, 43.15], [1.63, -8.81, 43.04], [2.1, -5.75, 42.53], [-4.72, -7.86, 40.96], [-0.04, -5.66, 40.31], [1.76, -8.25, 40.02], [1.99, -6.56, 38.19], [-0.41, -8.38, 37.75], [0.02, -5.32, 37.3], [0.26, -3.91, 34.98], [2.0, -6.55, 35.35], [-0.38, -8.33, 34.26], [-0.09, -6.06, 33.35], [-2.5, -7.79, 32.18], [2.1, -5.02, 33.06], [1.24, -11.95, 43.15], [-4.0, -2.31, 43.04], [3.5, -11.44, 42.53], [3.73, -9.48, 40.96], [1.36, -11.34, 40.31], [3.17, -13.94, 40.02], [3.4, -12.25, 38.19], [1.0, -14.07, 37.75], [1.42, -11.01, 37.3], [1.65, -9.55, 35.18], [3.43, -12.05, 35.37], [1.04, -13.74, 34.36], [1.35, -11.48, 33.22], [-1.05, -13.34, 31.88], [3.68, -10.75, 32.92]], "relaxed_positions_A": [[-0.03, -8.15, 7.25], [-2.36, -9.49, 9.17], [2.36, -9.47, 9.13], [2.36, -6.77, 10.92], [-0.02, -10.85, 10.94], [0.0, -8.13, 12.7], [-2.35, -12.19, 12.7], [2.35, -9.48, 14.96], [-2.35, -9.48, 14.96], [0.0, -10.84, 17.22], [2.35, -6.77, 17.22], [4.69, -8.13, 19.0], [0.0, -8.13, 19.0], [2.35, -9.48, 20.78], [-2.35, -9.48, 20.78], [2.35, -6.77, 23.05], [0.0, -10.84, 23.05], [0.0, -8.13, 25.31], [4.69, -8.13, 25.31], [-2.36, -9.54, 27.07], [2.34, -9.51, 27.1], [2.46, -6.91, 28.87], [-0.12, -10.76, 28.92], [0.32, -5.46, 30.65], [-2.37, -4.08, 7.25], [-4.71, -5.43, 9.17], [0.01, -5.41, 9.13], [0.02, -2.7, 10.92], [-2.37, -6.79, 10.94], [-2.35, -4.06, 12.7], [-4.69, -8.13, 12.7], [0.0, -5.42, 14.96], [-4.69, -5.42, 14.96], [-2.35, -6.77, 17.22], [0.0, -2.71, 17.22], [2.35, -4.06, 19.0], [-2.35, -4.06, 19.0], [0.0, -5.42, 20.78], [-4.69, -5.42, 20.78], [0.0, -2.71, 23.05], [-2.35, -6.77, 23.05], [-2.35, -4.06, 25.31], [2.35, -4.06, 25.31], [-4.71, -5.41, 27.06], [0.03, -5.46, 26.99], [-0.0, -2.68, 28.91], [-2.32, -6.92, 28.87], [-2.73, -4.22, 30.45], [2.32, -12.21, 7.25], [-0.02, -13.56, 9.17], [-2.33, -1.35, 9.13], [4.71, -10.83, 10.92], [-4.71, -2.72, 10.94], [2.35, -12.19, 12.7], [0.0, -16.25, 12.7], [4.69, -13.54, 14.96], [0.0, -13.54, 14.96], [2.35, -14.9, 17.22], [4.69, -10.84, 17.22], [7.04, -12.19, 19.0], [2.35, -12.19, 19.0], [4.69, -13.54, 20.78], [0.0, -13.54, 20.78], [4.69, -10.84, 23.05], [2.35, -14.9, 23.05], [2.35, -12.19, 25.31], [7.04, -12.19, 25.31], [-0.03, -13.47, 27.04], [4.69, -13.48, 27.1], [4.82, -10.73, 28.91], [2.22, -14.83, 28.78], [2.32, -12.0, 30.47], [5.45, -12.68, 43.3], [0.21, -3.04, 43.19], [-6.36, -4.05, 42.68], [0.9, -14.28, 41.11], [5.58, -12.08, 40.46], [0.34, -2.48, 40.17], [-6.46, -4.86, 38.34], [-1.82, -2.61, 37.9], [5.63, -11.74, 37.45], [5.83, -10.24, 35.3], [-6.31, -4.58, 35.4], [-1.56, -2.24, 34.71], [5.75, -12.12, 33.33], [3.5, -14.08, 32.78], [1.04, -15.57, 32.77], [-4.4, -5.37, 43.3], [-2.6, -7.92, 43.19], [-2.14, -4.86, 42.68], [-1.91, -2.9, 41.11], [-4.28, -4.76, 40.46], [-2.48, -7.36, 40.17], [-2.24, -5.67, 38.34], [-4.64, -7.49, 37.9], [-4.22, -4.43, 37.45], [-3.89, -2.84, 35.52], [-2.18, -5.64, 35.48], [-4.52, -7.1, 34.49], [-4.01, -4.88, 33.32], [0.6, -2.22, 32.27], [-1.51, -4.16, 33.21], [4.04, -6.99, 43.3], [-1.19, -13.61, 43.19], [-0.73, -10.55, 42.68], [-0.51, -8.59, 41.11], [-2.87, -10.45, 40.46], [-1.07, -13.05, 40.17], [-0.83, -11.36, 38.34], [3.81, -9.11, 37.9], [-2.81, -10.12, 37.45], [-2.69, -8.69, 35.34], [-0.84, -11.25, 35.29], [3.88, -8.86, 34.44], [-3.0, -10.69, 33.22], [1.84, -8.52, 32.26], [-0.64, -10.27, 32.61], [-0.18, -6.18, 43.3], [1.62, -8.73, 43.19], [2.08, -5.67, 42.68], [-4.73, -7.78, 41.11], [-0.05, -5.58, 40.46], [1.75, -8.17, 40.17], [1.98, -6.48, 38.34], [-0.42, -8.3, 37.9], [0.0, -5.24, 37.45], [0.3, -3.9, 35.06], [2.0, -6.55, 35.46], [-0.39, -8.34, 34.39], [-0.09, -6.11, 33.45], [-2.5, -7.79, 32.32], [2.09, -5.01, 33.15], [1.23, -11.87, 43.3], [-4.01, -2.23, 43.19], [3.49, -11.36, 42.68], [3.72, -9.4, 41.11], [1.35, -11.26, 40.46], [3.15, -13.86, 40.17], [3.39, -12.17, 38.34], [0.99, -13.99, 37.9], [1.41, -10.93, 37.45], [1.63, -9.52, 35.34], [3.42, -11.99, 35.49], [1.05, -13.73, 34.46], [1.36, -11.48, 33.32], [-1.05, -13.38, 32.01], [3.72, -10.8, 33.0]], "largest_force_eV_per_A": 0.06}, "notes_on_the_results": {"warnings": ["KLaTe₂'s bare levels, and so the dipole, are those of its partly filled plane, and may be far from a real surface's. So may the line-up, where the crystals hardly bond.", "The Fermi level has reached r²SCAN's own conduction band, whose carriers hold it back, so the barriers are less sure. The edges are read just behind the relaxed atoms.", "The joined cell has rearranged, moving an atom of K in KLaTe₂ by 2.7 Å and an atom of Cu in LaCu₂ by 1.5 Å, and another search could end elsewhere."]}, "run_times": ["structure search with the learned potential PET-MAD and D3 (147 atoms): 309 s on 16 vCPUs (AMD EPYC).", "r²SCAN+rVV10 potentials and edges of a bulk crystal in our DFT code (4 atoms): 5 s on 16 vCPUs (AMD EPYC).", "HSE06 band edges of a bulk crystal in our DFT code (4 atoms): 9 s on 16 vCPUs (AMD EPYC).", "r²SCAN+rVV10 relaxation of a slab in our DFT code, 3 runs (72 to 147 atoms): 105 to 745 s each on 16 vCPUs (AMD EPYC, Intel Xeon).", "r²SCAN+rVV10 single point of a slab in our DFT code, 3 runs (72 to 147 atoms): 141 to 439 s each on 16 vCPUs (Intel Xeon)."]}